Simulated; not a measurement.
{"formula": "LaMg2Ni3", "space_group": "P6/mmm", "property": "orbital make-up of the electronic states", "method": {"name": "r²SCAN, with Löwdin's projections of the states", "program": "our DFT code", "known_error": "In our tests on 61 crystals, our DFT code and VASP agreed within 0.05 eV on a centre and 1 point on a share nine times in ten, but another choice of orbitals often changes a share by 10 to 60% of itself, and typically moves a centre by 0.1 eV, or by 0.3 for an early metal's d and 0.7 for a metal's p."}, "notes": ["Our DFT code projects the states on free atoms' orbitals, made orthogonal by Löwdin's method, and our own script averages over energy, so counts and shares are approximate.", "A shell's centre is the mean energy of the middle 80% of its filled states, over all its element's atoms, and its marks are the means around their 10% and 90% points. Its count includes its share of the bonds, so a formally empty shell has one too.", "Energies are from the Fermi level, and states are counted down to −12 eV, or −17 for La 5d. A shell may have gaps between its marks, so its centre is a mean and needn't be a level. Weight in a distant band can pull a mark far out, and the centre too.", "Densities of states are of both spins, and are converged to about 5%, except beside narrow peaks and in dips. Those at the Fermi level are averaged over about 0.1 eV, so beside a steep edge they take in its tail.", "The d shell of La is wide enough to take in part of the neighbours' states, so its weight in the filled states and at the Fermi level can be too high.", "The f shell of La is empty in the free atom, so its count is mixed in from other states, and its weight in the filled states and at the Fermi level depends much on the projection."], "caution": "Some of these results are doubtful; see the notes after them.", "structure": {"cell": {"a": 5.303, "c": 4.408}, "sites": [["La", "1a", 0, 0, 0], ["Mg", "2d", "1/3", "2/3", 0.5], ["Ni", "3f", 0.5, 0, 0]], "relaxed_in": "r²SCAN", "starting_structure": "a guess, made by putting other elements into another crystal's structure, and relaxing or resizing it with learned potentials"}, "values": {"filled_shells": {"La 5d": {"electrons_per_atom": 2.8, "centre_eV": -2.83, "lower_mark_eV": -4.4, "upper_mark_eV": -0.8}, "La 4f": {"electrons_per_atom": 0.3, "centre_eV": -1.85, "lower_mark_eV": -2.8, "upper_mark_eV": -0.9}, "Ni 3d": {"electrons_per_atom": 9.0, "centre_eV": -1.92, "lower_mark_eV": -2.9, "upper_mark_eV": -1.0}}, "states_at_the_fermi_level_per_eV_per_atom": 0.4, "mean_states_per_eV_per_atom_in_ranges_from_the_fermi_level": {"−1.5 to 0 eV": 1.12, "−0.3 to 0 eV": 0.43, "0 to 0.3 eV": 0.47, "0 to 1.5 eV": 0.46}, "shares_at_the_fermi_level_percent": {"Ni 3d": 32, "La 5d": 23, "La 4f": 2, "the rest": 44}, "states_at_the_fermi_level_per_eV_per_atom_of_its_element": {"La 5d": 0.55, "La 4f": 0.042, "Ni 3d": 0.26}}, "ground_state": {"method": "r²SCAN", "program": "our DFT code", "energy_above_hull_meV_per_atom": 0, "magnetic_order": "none"}, "notes_on_the_results": {"notes": ["Within 1.5 eV of the Fermi level the density of states, per eV and atom and averaged over about 0.1 eV, is highest (2.41) at −1.40 eV. It stays above half of that from −2.98 to −0.98 eV, which reaches beyond those 1.5 eV. Within 1.5 eV of the Fermi level it is lowest (0.24) at +1.45 eV.", "The rest of the states lies in shells that aren't named, such as most elements' outer s, or in no orbital, as between the atoms. At the Fermi level it is so large that the named shells are a poor description. Most metals' empty p shells aren't projected on, so their neighbours' counts and shares take in part of that weight."]}, "run_times": {"this_property": ["Our DFT code, r²SCAN single point with density of states (6 atoms, 8×8×8 k-mesh, 2,940-point k-mesh for the density of states): 28 s on 4 vCPUs (AMD EPYC)."]}}